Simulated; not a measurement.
{"material": "P-3m1 Ta₂C(0001) on I-42d ZnGeAs₂(110)", "family": "metals on semiconductors and insulators", "design": {"substrate": "ZnGeAs2", "film": "Ta2C", "fit": 1}, "method": "One abrupt interface between two stoichiometric slabs in vacuum, at 0 K, with the film strained to the substrate. Indices are on the axes of each space group's standard setting. Each crystal was relaxed beforehand in r²SCAN+rVV10 in VASP. The learned potential PET-MAD ranked its faces and endings, and with D3 chose the arrangement, and but for magnetic metals and some other magnets set the film's thinning and inner displacements and each slab's far face, which DFT holds as they are. r²SCAN+rVV10 in our DFT code (PAW, 480 eV, dipole correction) relaxed up to 6 Å on each side of the interface, and the same atoms of each slab alone, for up to three pairs of endings. The values are those of the pair with the highest work of separation less the cost of its two cuts, which is the potential's less what the bare slabs gain in DFT. Band edges are those of the unstrained bulk crystals in HSE06, plus any spin–orbit shift from r²SCAN in VASP, lined up by the atoms' potentials in each slab's middle, and followed to the interface along any field there.", "check_against_measurements": {"summary": "The barriers were compared with published measurements on 249 pairs, whatever face was measured and with a pair's two barriers related by its measured gap, and were 0.45 eV off for electrons and 0.53 for holes (root mean square), with the largest misses on wide gaps. Their differences between two substrates under one metal beat predicting none, though for electrons only narrowly without the gaps of over 5 eV, but those between two metals on one substrate didn't: they were 0.44 eV off against 0.38, though 70% of those measured at 0.2 eV or more had the right sign. The works were compared with those of 62 pairs, mostly from liquid drops on ceramics or glass and then raised by 28% (the median by which the solid metals' calculated surface energies exceed their liquids' measured surface tensions), and were 0.76 J/m² too high on average, most of all on nitrides, SiC and diamond, and their differences were worse than predicting none (1.04 against 0.54 J/m²). The dipole is unchecked. Where two metals' barriers were calculated to differ by 0.65 eV or more, the measured difference was typically a third of that, so a ranking of metals is the calculation's, and may not hold in real contacts. The 25 electron barriers that were calculated at 0.6 eV or less, with 1.5 eV or more for holes, were 0.5 eV too low on average. About a fifth of the library was added after this comparison: most of its magnets, ordered alloys and semimetals, every crystal of over 24 atoms, and those with Pr, Nd or a noble gas. Eleven electron barriers with those metals, seven of them Cr's, were then 0.77 eV off, or 0.43 without Cr on BN, which was 2.2 eV too low. Three more were stopped unfinished.", "properties": {"electron barrier": {"bar": "missed, with an error in a change of substrate of 0.63 eV, against a bar of 0.40 and 1.31 for predicting no change", "least_change_taken_as_resolved": "0.65 eV"}, "hole barrier": {"bar": "missed, with an error in a change of substrate of 0.80 eV, against a bar of 0.40 and 1.71 for predicting no change", "least_change_taken_as_resolved": "0.8 eV"}}, "failed": {"a barrier's change between two metals on one substrate": "an error of 0.44 eV, against a bar of 0.40 and 0.38 for predicting no change", "work of separation": "an error in a change of 1.04 J/m², against a bar of 0.45 and 0.54 for predicting no change"}}, "known_limit": "Against measurements of liquid metals on crystals with a gap, this method's works of separation did worse than predicting no change. They are those of ideal, clean faces, and can be many times the measured ones, above all on diamond, SiC and nitrides. Our DFT code often warns that a k-mesh, which is shifted off Γ, lacks the crystal's symmetry. For 107 bulk crystals with that warning, the HSE06 gaps were within 0.1 eV of VASP's. Its effect on the slabs is untested.", "warnings": ["Nothing tests how far the two crystals would react in time, or whether this interface could be grown. Other faces, endings or oxygen contents can give very different values."], "caution": "Some of these results are doubtful; see the notes after them.", "substrate": {"formula": "ZnGeAs2", "space_group": "I-42d", "lattice_lengths_A": [5.655, 5.655, 11.166], "face": "(110)", "cells_in_the_ending": 1, "outer_planes_before_relaxing": "ZnGeAs₂, ZnGeAs₂ at 2.0 Å", "on_the_relaxed_bare_face": "each element's outermost atom lies at a depth of 0.0 Å for As, 0.8 Å for Zn and 0.8 Å for Ge", "hse06_gap_eV": 1.02, "r2scan_rvv10_gap_without_spin_orbit_coupling_eV": 0.65, "spin_orbit_coupling_included": true, "bare_ionisation_energy_eV": 5.14, "bare_electron_affinity_eV": 4.12}, "film": {"formula": "Ta2C", "space_group": "P-3m1", "lattice_lengths_A": [3.103, 3.103, 4.935], "face": "(0001)", "cells_in_the_ending": 1, "outer_planes_before_relaxing": "Ta, C at 1.3 Å, Ta at 2.5 Å", "on_the_relaxed_bare_face": "each element's outermost atom lies at a depth of 0.0 Å for Ta and 1.2 Å for C", "note": "The lattice lengths are the unstrained crystal's, and the bare levels the strained film's.", "bare_work_function_eV": 5.06}, "fit": "11 cells of Ta₂C(0001) on 2 of ZnGeAs₂(110), with [5-4-10] along [1-10], in 89.3 Å² and 195 atoms; the film is strained by +1.6% and −4.1% in the plane and +1.1% along its normal", "values": {"electron_barrier_eV": 0.44, "hole_barrier_eV": 0.58, "work_of_separation_J_per_m2": 3.24, "shortest_distance_across_A": 2.53, "interface_dipole_eV": 0.5}, "standard_errors": {}, "definitions": {"electron_barrier_eV": "The substrate's conduction edge less the Fermi level.", "hole_barrier_eV": "The Fermi level less the substrate's valence edge.", "work_of_separation_J_per_m2": "The energy to part the interface into two relaxed slabs, with the film still strained.", "shortest_distance_across_A": "The shortest distance between an atom of the substrate and one of the film.", "interface_dipole_eV": "How far joining raises the film's levels against the substrate's, from where a common vacuum level puts them."}, "search": ["the learned potential PET-MAD, with D3's dispersion, relaxed 32 placings, and has a work of separation of 3.25 J/m² for this one", "ZnGeAs₂ ends, before relaxing and in one cell of its face, in ZnGeAs₂, ZnGeAs₂ at 2.0 Å", "Ta₂C ends, before relaxing and in one cell of its face, in Ta, C at 1.3 Å, Ta at 2.5 Å"], "other_endings": [], "bonding": "shortest distance across 2.53 Å (Ta–As, the film's atom first); contacts within 1.17 times their covalent radii and 0.7 Å of both atoms' shortest: Ta–As 13.4 per nm² at 2.53–2.86 Å, Ta–Ge 6.7 per nm² at 2.60–2.77 Å, Ta–Zn 6.7 per nm² at 2.73–2.92 Å", "structure": {"cell_A": [[4.657, 6.502, 0.0], [-9.078, 6.502, 0.0], [0.0, 0.0, 50.4]], "symbols": "As Zn Ge As As Zn Ge As As Zn Ge As As Zn Ge As As Zn Ge As As Zn Ge As As Zn Ge As As Zn Ge As As Zn Ge As As Zn Ge As As Zn Ge As As Zn Ge As As Zn Ge As As Zn Ge As As Zn Ge As As Zn Ge As As Zn Ge As As Zn Ge As As Zn Ge As As Zn Ge As As Zn Ge As As Zn Ge As As Zn Ge As As Zn Ge As Ta C Ta Ta C Ta Ta C Ta Ta C Ta Ta C Ta Ta C Ta Ta C Ta Ta C Ta Ta C Ta Ta C Ta Ta C Ta Ta C Ta Ta C Ta Ta C Ta Ta C Ta Ta C Ta Ta C Ta Ta C Ta Ta C Ta Ta C Ta Ta C Ta Ta C Ta Ta C Ta Ta C Ta Ta C Ta Ta C Ta Ta C Ta Ta C Ta Ta C Ta Ta C Ta Ta C Ta Ta C Ta Ta C Ta", "substrate_atoms": 96, "positions_from_the_learned_potential_A": [[1.35, 3.98, 6.66], [-0.75, 3.07, 7.43], [-5.36, 6.15, 7.46], [-3.23, 7.16, 6.89], [-6.75, 7.35, 9.01], [2.26, 3.31, 8.88], [-9.04, 6.49, 8.99], [-4.47, 10.55, 9.03], [-3.32, 7.3, 11.01], [-5.63, 6.5, 11.03], [-1.12, 3.24, 11.02], [1.19, 4.05, 10.99], [-4.45, 10.56, 13.01], [-9.08, 6.5, 13.01], [-6.75, 9.75, 13.01], [-6.78, 7.32, 13.01], [1.2, 4.07, 15.01], [-1.11, 3.25, 15.01], [-5.64, 6.5, 15.01], [-3.35, 7.31, 15.01], [-6.78, 7.31, 17.01], [2.33, 3.25, 17.01], [-9.08, 6.5, 17.01], [-4.45, 10.57, 17.01], [-3.34, 7.32, 19.01], [1.22, 6.5, 19.01], [-1.11, 3.25, 19.01], [1.19, 4.06, 19.01], [-4.45, 10.56, 21.01], [0.0, 0.0, 21.01], [2.33, 3.25, 21.01], [-6.78, 7.32, 21.01], [1.2, 4.07, 23.01], [-1.11, 3.25, 23.01], [-5.64, 6.5, 23.01], [-3.35, 7.31, 23.01], [-6.73, 7.27, 25.07], [-6.79, 9.69, 25.0], [-9.05, 6.5, 24.99], [-4.53, 10.57, 25.0], [-3.21, 7.32, 26.96], [1.27, 6.4, 26.93], [-1.28, 3.26, 27.01], [1.06, 3.99, 26.95], [-4.13, 10.71, 29.27], [-0.04, 0.94, 29.1], [1.36, 3.38, 29.23], [-5.27, 7.35, 29.34], [-5.52, 3.98, 6.66], [-2.96, 9.57, 7.43], [1.51, 6.15, 7.46], [3.64, 7.16, 6.89], [0.11, 7.35, 9.01], [-4.6, 3.31, 8.88], [-2.17, 6.49, 8.99], [-2.26, 4.05, 9.03], [3.54, 7.3, 11.01], [1.24, 6.5, 11.03], [-3.33, 9.74, 11.02], [-1.02, 10.55, 10.99], [-2.24, 4.06, 13.01], [-2.21, 6.5, 13.01], [-4.54, 3.25, 13.01], [0.09, 7.32, 13.01], [-5.67, 4.07, 15.01], [-3.32, 9.75, 15.01], [1.22, 6.5, 15.01], [3.52, 7.31, 15.01], [0.09, 7.31, 17.01], [-4.54, 3.25, 17.01], [-2.21, 6.5, 17.01], [-2.24, 4.07, 17.01], [-1.13, 0.81, 19.01], [-5.64, 6.5, 19.01], [-3.32, 9.75, 19.01], [-1.02, 10.56, 19.01], [-2.24, 4.06, 21.01], [-2.21, 6.5, 21.01], [-4.54, 3.25, 21.01], [0.09, 7.32, 21.01], [-5.67, 4.07, 23.01], [-3.32, 9.75, 23.01], [1.22, 6.5, 23.01], [3.52, 7.31, 23.01], [0.14, 7.33, 25.01], [0.1, 9.76, 25.01], [-2.15, 6.53, 24.95], [-2.29, 4.1, 24.98], [-1.11, 0.81, 26.96], [-5.52, 6.45, 27.05], [-3.39, 9.83, 27.0], [-1.1, 10.53, 27.0], [-2.73, 3.39, 29.19], [-2.01, 6.94, 29.03], [-0.92, 9.61, 29.2], [0.78, 6.75, 29.28], [-1.17, 2.72, 43.74], [-2.82, 3.31, 42.45], [-1.56, 4.5, 41.18], [-1.15, 2.78, 38.76], [-2.81, 3.37, 37.49], [-1.54, 4.55, 36.21], [-1.14, 2.82, 33.78], [-2.77, 3.42, 32.52], [-1.56, 4.63, 31.2], [1.76, 3.31, 43.74], [0.1, 3.9, 42.45], [1.36, 5.09, 41.18], [1.77, 3.37, 38.76], [0.11, 3.96, 37.49], [1.38, 5.15, 36.21], [1.78, 3.4, 33.78], [0.11, 4.01, 32.52], [1.37, 5.2, 31.28], [2.62, 6.27, 43.74], [0.97, 6.86, 42.45], [2.23, 8.05, 41.18], [2.64, 6.32, 38.76], [0.98, 6.92, 37.49], [2.24, 8.1, 36.21], [2.64, 6.35, 33.79], [0.99, 6.98, 32.53], [2.25, 8.14, 31.18], [-5.27, 7.45, 43.74], [-6.93, 8.04, 42.45], [-5.66, 9.23, 41.18], [-5.26, 7.51, 38.76], [-6.91, 8.1, 37.49], [-5.65, 9.28, 36.21], [-5.26, 7.56, 33.78], [-6.91, 8.14, 32.49], [-5.63, 9.36, 31.12], [-4.4, 10.4, 43.74], [3.02, 4.49, 42.45], [-4.8, 12.18, 41.18], [-4.39, 10.46, 38.76], [3.03, 4.55, 37.49], [-4.78, 12.24, 36.21], [-4.4, 10.48, 33.77], [3.04, 4.59, 32.5], [-4.78, 12.29, 31.28], [-8.19, 6.86, 43.74], [-0.77, 0.95, 42.45], [0.49, 2.13, 41.18], [-8.18, 6.91, 38.76], [-0.76, 1.01, 37.49], [0.51, 2.19, 36.21], [-8.18, 6.95, 33.8], [-0.77, 1.05, 32.55], [0.5, 2.24, 31.32], [-3.22, 5.08, 43.74], [-4.87, 5.67, 42.45], [-3.61, 6.86, 41.18], [-3.2, 5.14, 38.76], [-4.86, 5.73, 37.49], [-3.6, 6.92, 36.21], [-3.2, 5.19, 33.79], [-4.87, 5.81, 32.52], [-3.6, 6.99, 31.3], [-2.35, 8.04, 43.74], [-4.01, 8.63, 42.45], [-2.74, 9.82, 41.18], [-2.34, 8.1, 38.76], [-3.99, 8.69, 37.49], [-2.73, 9.87, 36.21], [-2.33, 8.15, 33.79], [-4.0, 8.74, 32.48], [-2.7, 9.95, 31.28], [-6.14, 4.49, 43.74], [-3.14, 11.58, 42.45], [-6.53, 6.27, 41.18], [-6.12, 4.55, 38.76], [-3.12, 11.64, 37.49], [-6.52, 6.33, 36.21], [-6.12, 4.6, 33.8], [-3.15, 11.67, 32.53], [-6.54, 6.39, 31.29], [-0.3, 5.68, 43.74], [-1.95, 6.26, 42.45], [-0.69, 7.45, 41.18], [-0.28, 5.73, 38.76], [-1.94, 6.32, 37.49], [-0.68, 7.51, 36.21], [-0.28, 5.78, 33.78], [-1.92, 6.38, 32.53], [-0.68, 7.61, 31.25], [0.57, 8.63, 43.74], [-1.09, 9.22, 42.45], [-4.48, 3.91, 41.18], [0.58, 8.69, 38.76], [-1.07, 9.28, 37.49], [-4.46, 3.96, 36.21], [0.61, 8.73, 33.78], [-1.04, 9.35, 32.56], [-4.43, 4.04, 31.29]], "relaxed_positions_A": [[1.35, 3.98, 6.66], [-0.75, 3.07, 7.43], [-5.36, 6.15, 7.46], [-3.23, 7.16, 6.89], [-6.75, 7.35, 9.01], [2.26, 3.31, 8.88], [-9.04, 6.49, 8.99], [-4.47, 10.55, 9.03], [-3.32, 7.3, 11.01], [-5.63, 6.5, 11.03], [-1.12, 3.24, 11.02], [1.19, 4.05, 10.99], [-4.45, 10.56, 13.01], [-9.08, 6.5, 13.01], [-6.75, 9.75, 13.01], [-6.78, 7.32, 13.01], [1.2, 4.07, 15.01], [-1.11, 3.25, 15.01], [-5.64, 6.5, 15.01], [-3.35, 7.31, 15.01], [-6.78, 7.31, 17.01], [2.33, 3.25, 17.01], [-9.08, 6.5, 17.01], [-4.45, 10.57, 17.01], [-3.34, 7.32, 19.01], [1.22, 6.5, 19.01], [-1.11, 3.25, 19.01], [1.19, 4.06, 19.01], [-4.45, 10.56, 21.01], [0.0, 0.0, 21.01], [2.33, 3.25, 21.01], [-6.78, 7.32, 21.01], [1.2, 4.07, 23.01], [-1.11, 3.25, 23.01], [-5.64, 6.5, 23.01], [-3.35, 7.31, 23.01], [-6.76, 7.27, 25.04], [-6.76, 9.7, 24.99], [-9.06, 6.47, 24.97], [-4.51, 10.56, 24.94], [-3.31, 7.29, 26.96], [1.3, 6.54, 26.96], [-1.06, 3.22, 26.91], [1.18, 4.11, 26.94], [-4.46, 10.85, 29.27], [0.41, 0.8, 29.09], [1.39, 3.67, 29.28], [-5.64, 7.48, 29.32], [-5.52, 3.98, 6.66], [-2.96, 9.57, 7.43], [1.51, 6.15, 7.46], [3.64, 7.16, 6.89], [0.11, 7.35, 9.01], [-4.6, 3.31, 8.88], [-2.17, 6.49, 8.99], [-2.26, 4.05, 9.03], [3.54, 7.3, 11.01], [1.24, 6.5, 11.03], [-3.33, 9.74, 11.02], [-1.02, 10.55, 10.99], [-2.24, 4.06, 13.01], [-2.21, 6.5, 13.01], [-4.54, 3.25, 13.01], [0.09, 7.32, 13.01], [-5.67, 4.07, 15.01], [-3.32, 9.75, 15.01], [1.22, 6.5, 15.01], [3.52, 7.31, 15.01], [0.09, 7.31, 17.01], [-4.54, 3.25, 17.01], [-2.21, 6.5, 17.01], [-2.24, 4.07, 17.01], [-1.13, 0.81, 19.01], [-5.64, 6.5, 19.01], [-3.32, 9.75, 19.01], [-1.02, 10.56, 19.01], [-2.24, 4.06, 21.01], [-2.21, 6.5, 21.01], [-4.54, 3.25, 21.01], [0.09, 7.32, 21.01], [-5.67, 4.07, 23.01], [-3.32, 9.75, 23.01], [1.22, 6.5, 23.01], [3.52, 7.31, 23.01], [0.11, 7.34, 25.0], [0.03, 9.77, 25.08], [-2.18, 6.5, 24.99], [-2.32, 4.06, 25.01], [-0.97, 0.78, 27.03], [-5.6, 6.42, 27.03], [-3.54, 9.8, 27.03], [-1.2, 10.49, 27.11], [-1.83, 3.38, 29.29], [-2.3, 6.71, 29.1], [-1.26, 9.56, 29.33], [0.65, 6.97, 29.28], [-1.57, 2.93, 43.78], [-3.23, 3.52, 42.49], [-1.97, 4.71, 41.22], [-1.56, 2.99, 38.79], [-3.22, 3.58, 37.52], [-1.95, 4.76, 36.25], [-1.54, 3.06, 33.79], [-3.19, 3.66, 32.55], [-1.97, 4.9, 31.3], [1.35, 3.52, 43.78], [-0.31, 4.11, 42.49], [0.95, 5.3, 41.22], [1.36, 3.58, 38.79], [-0.3, 4.17, 37.52], [0.97, 5.36, 36.25], [1.37, 3.64, 33.77], [-0.29, 4.27, 32.54], [0.99, 5.46, 31.32], [2.21, 6.48, 43.78], [0.56, 7.07, 42.49], [1.82, 8.26, 41.22], [2.23, 6.53, 38.79], [0.57, 7.13, 37.52], [1.84, 8.31, 36.25], [2.25, 6.6, 33.81], [0.6, 7.22, 32.57], [1.85, 8.41, 31.23], [-5.68, 7.66, 43.78], [-7.34, 8.25, 42.49], [-6.07, 9.44, 41.22], [-5.66, 7.71, 38.79], [-7.32, 8.31, 37.52], [-6.06, 9.49, 36.25], [-5.66, 7.81, 33.81], [-7.31, 8.38, 32.5], [-5.99, 9.59, 31.22], [-4.81, 10.61, 43.78], [2.61, 4.7, 42.49], [-5.2, 12.39, 41.22], [-4.8, 10.67, 38.79], [2.62, 4.76, 37.52], [-5.19, 12.45, 36.25], [-4.79, 10.73, 33.8], [2.65, 4.84, 32.54], [-5.15, 12.52, 31.3], [-8.6, 7.07, 43.78], [-1.18, 1.15, 42.49], [0.08, 2.34, 41.22], [-8.59, 7.12, 38.79], [-1.16, 1.21, 37.52], [0.1, 2.4, 36.25], [-8.59, 7.21, 33.8], [-1.16, 1.29, 32.52], [0.07, 2.51, 31.24], [-3.63, 5.29, 43.78], [-5.28, 5.88, 42.49], [-4.02, 7.07, 41.22], [-3.61, 5.35, 38.79], [-5.27, 5.94, 37.52], [-4.0, 7.13, 36.25], [-3.6, 5.43, 33.82], [-5.27, 6.07, 32.58], [-3.97, 7.2, 31.34], [-2.76, 8.25, 43.78], [-4.41, 8.84, 42.49], [-3.15, 10.03, 41.22], [-2.74, 8.31, 38.79], [-4.4, 8.9, 37.52], [-3.14, 10.08, 36.25], [-2.71, 8.39, 33.82], [-4.37, 8.97, 32.54], [-3.09, 10.18, 31.31], [-6.55, 4.7, 43.78], [-3.55, 11.79, 42.49], [-6.94, 6.48, 41.22], [-6.53, 4.76, 38.79], [-3.53, 11.85, 37.52], [-6.93, 6.54, 36.25], [-6.53, 4.85, 33.82], [-3.54, 11.92, 32.58], [-6.93, 6.62, 31.33], [-0.71, 5.89, 43.78], [-2.36, 6.47, 42.49], [-1.1, 7.66, 41.22], [-0.69, 5.94, 38.79], [-2.35, 6.53, 37.52], [-1.08, 7.72, 36.25], [-0.67, 6.01, 33.81], [-2.32, 6.64, 32.6], [-1.05, 7.81, 31.26], [0.16, 8.84, 43.78], [-1.49, 9.43, 42.49], [-4.89, 4.12, 41.22], [0.18, 8.9, 38.79], [-1.48, 9.49, 37.52], [-4.87, 4.17, 36.25], [0.22, 8.97, 33.81], [-1.42, 9.59, 32.58], [-4.85, 4.32, 31.34]], "largest_force_eV_per_A": 0.028}, "notes_on_the_results": {"warnings": ["The joined cell has rearranged, moving an atom of Ge in ZnGeAs₂ by 1.4 Å, and another search could end elsewhere.", "The crystals have begun to react or mix, and the values include that. These atoms have lost at least half of their shortest bonds to their own crystal, and are bonded to the other: 2 Ge of ZnGeAs₂ (from As to Ta) and 1 As of ZnGeAs₂ (from Ge to Ta)."]}, "run_times": ["structure search with the learned potential PET-MAD and D3 (195 atoms): 310 s on 16 vCPUs (AMD EPYC).", "r²SCAN+rVV10 potentials and edges of a bulk crystal in our DFT code (8 atoms): 7 s on 16 vCPUs (Intel Xeon).", "HSE06 band edges of a bulk crystal in our DFT code (8 atoms): 28 s on 16 vCPUs (Intel Xeon).", "r²SCAN+rVV10 relaxation of a slab in our DFT code, 3 runs (96 to 195 atoms): 102 to 2,806 s each on 16 vCPUs (AMD EPYC).", "r²SCAN+rVV10 single point of a slab in our DFT code (195 atoms): 587 s on 60 vCPUs (Intel Xeon).", "r²SCAN+rVV10 single point of a slab in our DFT code, 2 runs (96 to 99 atoms): 147 to 295 s each on 16 vCPUs (AMD EPYC, Intel Xeon)."]}